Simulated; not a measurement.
{"material": "amorphous Si₇₂Al₂₈ oxide", "family": "silicate, aluminate and oxynitride glasses", "design": {"Al": 28, "Mg": 0, "Sr": 0, "La": 0, "Y": 0, "Sc": 0, "Ta": 0, "Ti": 0, "nitrogen": 0}, "nominal_atomic_percent": {"Si": 25.18, "Al": 9.79, "O": 65.03}, "method": "One small cell of this glass, which a learned potential quenched from the melt. r²SCAN in the DFT code relaxed the atoms without spin, in a cell whose volume the potential had set, and HSE06 was run on the result. A gap lies between a cell's highest filled and lowest empty levels at Γ, so tail and defect states count. The formation energy is from the elements' crystals and O₂ and N₂ molecules, with no correction. The quench is many orders of magnitude faster than any real melt's, and the glass has no hydrogen or pores, so a deposited film may be denser or lighter. This composition may crystallise or unmix when it is really melted.", "check_against_measurements": "None of these values has been checked against measurements.", "atoms_in_the_cell": {"Al": 8, "O": 52, "Si": 20}, "shows_crystalline_order": false, "formation_energy_ev_per_atom": -2.954, "r2scan_gap_ev": 5.147, "hse06_gap_ev": 6.263, "relaxation": {"converged": true, "steps": 5, "energy_change_ev": -0.055, "largest_force_left_ev_per_angstrom": 0.051}, "structure_from_the_learned_potential": {"cubic_cell_side_angstrom": 10.49, "positions_angstrom": {"Al": [[1.336, 3.744, 5.932], [2.862, 4.569, 2.209], [6.356, 2.65, 6.793], [7.887, 2.406, 3.989], [9.073, 6.94, 4.46], [4.166, 4.093, 5.344], [3.461, 1.127, 5.937], [0.845, 0.662, 6.541]], "O": [[10.081, 6.234, 3.291], [2.795, 4.882, 6.229], [3.759, 3.722, 3.631], [0.105, 9.878, 10.248], [8.342, 0.138, 9.215], [9.916, 1.907, 10.405], [7.66, 0.692, 4.161], [4.433, 1.83, 1.919], [6.277, 9.345, 8.221], [5.996, 5.347, 10.094], [8.33, 4.03, 10.315], [0.321, 10.144, 2.382], [1.478, 6.122, 8.124], [0.46, 4.224, 9.728], [2.307, 10.173, 6.759], [0.499, 7.728, 1.355], [4.913, 9.447, 0.829], [6.777, 0.661, 1.321], [6.644, 3.498, 8.238], [4.0, 7.19, 10.489], [7.327, 3.516, 5.465], [1.914, 2.091, 6.212], [0.159, 4.075, 7.099], [3.941, 5.464, 8.546], [1.101, 8.219, 3.89], [0.19, 0.025, 5.086], [0.985, 4.048, 4.283], [6.845, 9.122, 5.532], [6.693, 9.042, 2.823], [7.31, 8.771, 0.187], [9.572, 7.122, 6.11], [9.591, 2.437, 3.641], [7.627, 6.018, 4.34], [2.173, 6.048, 2.661], [3.332, 7.57, 6.932], [5.376, 5.239, 5.508], [3.558, 9.28, 8.953], [0.033, 0.841, 8.01], [2.421, 9.315, 0.812], [3.655, 4.693, 0.699], [8.454, 8.143, 8.28], [6.751, 2.877, 2.761], [3.335, 1.06, 4.195], [9.425, 5.901, 8.52], [1.932, 2.757, 2.385], [4.625, 2.557, 6.161], [6.809, 1.01, 6.769], [4.578, 10.085, 6.536], [6.032, 2.822, 0.164], [10.304, 3.903, 1.662], [9.004, 8.815, 3.989], [7.389, 5.95, 6.939]], "Si": [[7.626, 9.2, 9.137], [4.39, 5.649, 10.118], [0.323, 3.268, 3.056], [8.703, 6.804, 7.415], [3.371, 2.159, 3.06], [6.433, 9.584, 1.301], [9.871, 0.606, 9.439], [0.267, 5.047, 8.359], [0.89, 6.983, 2.775], [6.792, 3.941, 9.767], [6.032, 2.082, 1.577], [9.821, 3.505, 0.163], [3.714, 8.774, 0.018], [0.824, 9.29, 1.056], [6.965, 5.213, 5.538], [0.095, 9.51, 3.873], [2.927, 6.048, 7.45], [3.404, 9.142, 7.365], [6.243, 10.028, 6.756], [7.501, 9.621, 4.112]]}}, "structure_relaxed_by_dft": {"cubic_cell_side_angstrom": 10.49, "positions_angstrom": {"Al": [[1.321, 3.763, 5.916], [2.883, 4.593, 2.213], [6.361, 2.645, 6.8], [7.903, 2.409, 3.976], [9.091, 6.922, 4.462], [4.176, 4.102, 5.342], [3.438, 1.136, 5.931], [0.832, 0.676, 6.564]], "O": [[10.107, 6.213, 3.298], [2.794, 4.881, 6.229], [3.762, 3.716, 3.633], [0.086, 9.87, 10.251], [8.327, 0.147, 9.196], [9.888, 1.897, 10.44], [7.678, 0.69, 4.146], [4.438, 1.821, 1.933], [6.285, 9.331, 8.201], [6.0, 5.36, 10.08], [8.32, 4.022, 10.32], [0.324, 10.156, 2.389], [1.474, 6.103, 8.139], [0.445, 4.182, 9.7], [2.317, 10.202, 6.77], [0.504, 7.734, 1.374], [4.901, 9.454, 0.837], [6.773, 0.662, 1.317], [6.643, 3.496, 8.246], [3.989, 7.192, 10.478], [7.32, 3.505, 5.468], [1.893, 2.103, 6.205], [0.134, 4.105, 7.064], [3.951, 5.453, 8.544], [1.091, 8.227, 3.898], [0.187, 0.029, 5.101], [1.006, 4.056, 4.259], [6.853, 9.123, 5.513], [6.709, 9.039, 2.809], [7.296, 8.775, 0.175], [9.579, 7.107, 6.113], [9.614, 2.435, 3.648], [7.653, 5.987, 4.337], [2.201, 6.076, 2.659], [3.307, 7.575, 6.957], [5.385, 5.247, 5.516], [3.553, 9.294, 8.956], [0.031, 0.869, 8.038], [2.411, 9.326, 0.808], [3.672, 4.697, 0.699], [8.469, 8.149, 8.277], [6.765, 2.877, 2.755], [3.315, 1.047, 4.191], [9.414, 5.896, 8.545], [1.935, 2.736, 2.372], [4.618, 2.556, 6.158], [6.796, 0.997, 6.758], [4.58, 10.068, 6.526], [6.009, 2.832, 0.168], [10.311, 3.905, 1.655], [9.012, 8.804, 3.988], [7.398, 5.945, 6.943]], "Si": [[7.623, 9.193, 9.132], [4.4, 5.657, 10.117], [0.34, 3.254, 3.04], [8.703, 6.799, 7.421], [3.365, 2.15, 3.064], [6.431, 9.584, 1.296], [9.855, 0.609, 9.461], [0.25, 5.042, 8.353], [0.899, 6.991, 2.785], [6.782, 3.945, 9.779], [6.029, 2.082, 1.578], [9.812, 3.501, 0.16], [3.705, 8.779, 0.019], [0.814, 9.291, 1.064], [6.979, 5.217, 5.545], [0.101, 9.52, 3.882], [2.924, 6.046, 7.463], [3.404, 9.149, 7.369], [6.246, 10.014, 6.737], [7.519, 9.622, 4.096]]}}, "run_times": ["a learned potential's quench at 7 K/ps in LAMMPS, 4 melts to a run, 4 runs (398 to 403 atoms): 3,231 to 4,924 s each on 4 vCPUs (AMD EPYC).", "a learned potential's quench of 6 small cells in LAMMPS (80 atoms): 300 s on 4 vCPUs (AMD EPYC).", "r²SCAN relaxation, 6 runs (80 atoms): 15 to 39 s each on 16 vCPUs (AMD EPYC).", "r²SCAN single point, 6 runs (80 atoms): 5 to 17 s each on 16 vCPUs (AMD EPYC, Intel Xeon).", "HSE06 single point, 6 runs (80 atoms): 11 to 28 s each on 16 vCPUs (AMD EPYC, Intel Xeon)."]}